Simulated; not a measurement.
{"formula": "BaAgF5", "space_group": "P-1", "property": "orbital make-up of the electronic states", "method": {"name": "r²SCAN, with Löwdin's projections of the states", "program": "our DFT code", "known_error": "In our tests on 61 crystals, our DFT code and VASP agreed within 0.05 eV on a centre and 1 point on a share nine times in ten, but another choice of orbitals often changes a share by 10 to 60% of itself, and typically moves a centre by 0.1 eV, or by 0.3 for an early metal's d and 0.7 for a metal's p."}, "notes": ["Our DFT code projects the states on free atoms' orbitals, made orthogonal by Löwdin's method, and our own script averages over energy, so counts and shares are approximate.", "A shell's centre is the mean energy of the middle 80% of its filled states, over all its element's atoms, and its marks are the means around their 10% and 90% points. Its count includes its share of the bonds, so a formally empty shell has one too.", "What a shell has below the lowest energy that is counted, as in the 2s bands of N, O and F, is left out, so its count can be short.", "Energies are from the valence-band top, and states are counted down to −12 eV, or −17 for Ba 5p. A shell may have gaps between its marks, so its centre is a mean and needn't be a level. Weight in a distant band can pull a mark far out, and the centre too.", "The shares of the highest filled and the lowest empty state are means over any states that are degenerate with them. Those within 0.3 eV can differ, since a flatter band nearby can outweigh that state.", "The rest of the states lies in shells that aren't named, such as most elements' outer s, or in no orbital, as between the atoms. Most metals' empty p shells aren't projected on, so their neighbours' counts and shares take in part of that weight.", "The empty d shell of Ba is projected on for the shares, and not for the counts.", "The d shell of Ba is wide enough to take in part of the neighbours' states, so its weight in the filled states can be too high.", "These states are calculated without spin–orbit coupling, which would split Ba 5p.", "The remaining notes are on the crystal's structure and ground state.", "In our tests on oxides and fluorides of Cu or Ag that is beyond divalent, the gap in r²SCAN was typically 45 to 65% narrower than HSE06's, which may itself be too wide."], "structure": {"cell": {"a": 4.646, "b": 6.231, "c": 7.628, "alpha": 89.76, "beta": 104.97, "gamma": 91.71}, "sites": [["Ag", "2i", -0.0047, 0.295, 0.1582], ["Ba", "2i", 0.3233, 0.2053, 0.6689], ["F", "2i", 0.2034, 0.9856, 0.3686], ["F", "2i", 0.2179, 0.4937, 0.3455], ["F", "2i", 0.2525, 0.8906, 0.0208], ["F", "2i", 0.2475, 0.3624, -0.0024], ["F", "2i", 0.2719, 0.7484, 0.6883]], "relaxed_in": "r²SCAN", "starting_structure": "a guess, made by putting other elements into another crystal's structure, and relaxing or resizing it with learned potentials"}, "values": {"filled_shells": {"Ag 4d": {"electrons_per_atom": 8.9, "centre_eV": -3.42, "lower_mark_eV": -5.6, "upper_mark_eV": -0.8}, "Ba 5p": {"electrons_per_atom": 5.9, "centre_eV": -9.22, "lower_mark_eV": -9.4, "upper_mark_eV": -8.2}, "F 2p": {"electrons_per_atom": 5.6, "centre_eV": -2.27, "lower_mark_eV": -4.8, "upper_mark_eV": -0.8}}, "shares_within_0.3_eV_of_the_valence_band_top_percent": {"F 2p": 67, "Ag 4d": 30, "Ba 5d": 1, "the rest": 2}, "shares_within_0.3_eV_of_the_conduction_band_bottom_percent": {"F 2p": 53, "Ag 4d": 44, "Ba 5d": 1, "the rest": 3}, "shares_of_the_highest_filled_state_percent": {"F 2p": 67, "Ag 4d": 31, "the rest": 2}, "shares_of_the_lowest_empty_state_percent": {"F 2p": 51, "Ag 4d": 44, "Ba 5d": 1, "the rest": 3}}, "ground_state": {"method": "r²SCAN", "program": "our DFT code", "energy_above_hull_meV_per_atom": 7, "magnetic_order": "none"}, "notes_on_the_results": {"notes": ["The highest energy at which Ba 5p holds most of the states is −9.00 eV, and the next band begins 2.90 eV above that."]}, "run_times": {"this_property": ["Our DFT code, r²SCAN single point with density of states, 2 runs (14 atoms, 96 k-points, 936-point k-mesh for the density of states): 43 to 47 s each on 16 vCPUs (AMD EPYC).", "Of these, the runs added for the analysis of the shells (methods run: r²SCAN) used 11 vCPU-minutes.", "Of these, the runs added for the analysis of the band edges (methods run: r²SCAN) used 13 vCPU-minutes.", "A calculation may also rest on runs that weren't added for it."]}}